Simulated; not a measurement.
{"material": "amorphous Si₆₉Al₁₇Ta₁₄ oxynitride with 33% N", "family": "silicate, aluminate and oxynitride glasses", "design": {"Al": 17, "Mg": 0, "Sr": 0, "La": 0, "Y": 0, "Sc": 0, "Ta": 14, "Ti": 0, "nitrogen": 33}, "nominal_atomic_percent": {"Si": 25.52, "Al": 6.29, "Ta": 5.18, "O": 42.22, "N": 20.8}, "method": "One small cell of this glass, which a learned potential quenched from the melt. r²SCAN in the DFT code relaxed the atoms without spin, in a cell whose volume the potential had set, and HSE06 was run on the result. A gap lies between a cell's highest filled and lowest empty levels at Γ, so tail and defect states count. The formation energy is from the elements' crystals and O₂ and N₂ molecules, with no correction. The quench is many orders of magnitude faster than any real melt's, and the glass has no hydrogen or pores, so a deposited film may be denser or lighter. This composition may crystallise, unmix or lose nitrogen when it is really melted.", "check_against_measurements": "None of these values has been checked against measurements.", "atoms_in_the_cell": {"Al": 5, "N": 17, "O": 34, "Si": 21, "Ta": 4}, "shows_crystalline_order": false, "formation_energy_ev_per_atom": -2.219, "r2scan_gap_ev": 2.872, "hse06_gap_ev": 3.756, "relaxation": {"converged": true, "steps": 6, "energy_change_ev": -0.198, "largest_force_left_ev_per_angstrom": 0.037}, "structure_from_the_learned_potential": {"cubic_cell_side_angstrom": 10.23, "positions_angstrom": {"Al": [[0.391, 6.625, 5.471], [7.986, 1.499, 1.229], [4.173, 3.381, 4.485], [6.259, 6.936, 5.173], [7.381, 4.057, 4.207]], "N": [[3.47, 7.941, 7.086], [3.072, 9.581, 5.162], [1.463, 1.577, 4.009], [8.262, 6.795, 7.901], [7.777, 4.123, 7.993], [8.352, 2.522, 4.589], [9.943, 5.203, 6.389], [6.858, 1.083, 2.672], [9.024, 10.216, 4.481], [0.117, 2.005, 6.839], [2.346, 3.761, 7.773], [5.511, 7.057, 9.348], [5.092, 3.199, 8.82], [2.621, 0.257, 2.211], [7.873, 5.571, 0.103], [7.217, 5.355, 5.469], [10.022, 8.99, 8.798]], "O": [[4.601, 7.15, 4.559], [6.948, 1.492, 7.754], [4.401, 3.273, 6.146], [5.986, 7.483, 6.805], [6.489, 0.541, 5.315], [7.643, 2.792, 10.063], [5.753, 3.327, 3.645], [4.426, 8.711, 1.198], [4.347, 5.485, 7.518], [3.564, 6.345, 1.051], [7.421, 8.035, 4.433], [3.224, 4.405, 3.435], [4.909, 0.011, 7.305], [7.79, 4.795, 2.687], [6.129, 6.781, 1.747], [8.465, 0.259, 0.214], [3.238, 3.936, 0.359], [9.499, 1.71, 2.088], [2.021, 8.078, 2.474], [7.711, 9.416, 7.267], [2.242, 0.011, 7.878], [9.865, 8.415, 1.353], [1.053, 0.905, 10.166], [4.147, 1.611, 3.804], [10.079, 3.985, 9.394], [2.167, 8.866, 10.152], [1.35, 3.358, 1.721], [0.805, 5.943, 1.919], [9.665, 8.115, 6.083], [5.717, 4.393, 1.03], [7.745, 8.184, 10.051], [4.88, 2.068, 1.216], [2.011, 6.862, 5.065], [9.972, 7.499, 3.807]], "Si": [[4.778, 7.014, 7.742], [4.732, 3.401, 0.252], [3.431, 9.641, 6.923], [8.218, 5.371, 6.83], [1.304, 9.845, 9.157], [6.915, 5.379, 1.504], [9.061, 9.046, 0.053], [3.995, 3.909, 7.58], [6.485, 0.205, 6.903], [2.812, 0.528, 3.904], [7.607, 0.995, 4.213], [8.5, 4.214, 9.564], [5.43, 1.935, 2.731], [8.886, 8.553, 4.601], [7.272, 6.846, 9.316], [0.537, 7.481, 2.313], [8.906, 8.363, 7.595], [3.321, 7.762, 5.322], [6.731, 2.867, 8.487], [4.908, 7.219, 0.743], [2.846, 9.031, 1.396]], "Ta": [[1.082, 1.57, 1.78], [10.035, 1.657, 5.029], [2.478, 4.95, 1.815], [0.554, 3.731, 7.575]]}}, "structure_relaxed_by_dft": {"cubic_cell_side_angstrom": 10.23, "positions_angstrom": {"Al": [[0.413, 6.606, 5.498], [7.978, 1.48, 1.227], [4.153, 3.378, 4.493], [6.266, 6.959, 5.19], [7.39, 4.063, 4.217]], "N": [[3.464, 7.929, 7.076], [3.075, 9.575, 5.151], [1.445, 1.589, 3.925], [8.241, 6.783, 7.899], [7.82, 4.096, 7.974], [8.363, 2.544, 4.608], [9.964, 5.187, 6.416], [6.869, 1.088, 2.681], [9.041, 10.225, 4.506], [0.239, 2.04, 6.795], [2.345, 3.909, 7.806], [5.489, 7.019, 9.352], [5.094, 3.242, 8.833], [2.621, 0.257, 2.182], [7.855, 5.55, 0.099], [7.213, 5.369, 5.466], [10.017, 8.987, 8.812]], "O": [[4.611, 7.146, 4.561], [6.934, 1.509, 7.742], [4.363, 3.226, 6.161], [5.996, 7.538, 6.804], [6.494, 0.56, 5.314], [7.615, 2.799, 10.066], [5.739, 3.342, 3.653], [4.409, 8.671, 1.2], [4.467, 5.482, 7.406], [3.588, 6.294, 1.121], [7.437, 8.044, 4.439], [3.18, 4.403, 3.444], [4.915, 10.218, 7.293], [7.791, 4.781, 2.68], [6.153, 6.789, 1.737], [8.431, 0.251, 0.186], [3.207, 3.897, 0.385], [9.495, 1.645, 2.076], [2.009, 8.067, 2.433], [7.733, 9.439, 7.242], [2.245, 0.01, 7.867], [9.841, 8.432, 1.36], [1.04, 0.882, 10.164], [4.149, 1.613, 3.807], [10.082, 3.964, 9.454], [2.185, 8.859, 10.127], [1.278, 3.393, 1.727], [0.775, 5.944, 1.924], [9.673, 8.096, 6.111], [5.676, 4.409, 1.077], [7.735, 8.179, 10.024], [4.896, 2.069, 1.222], [2.021, 6.841, 5.044], [9.983, 7.52, 3.823]], "Si": [[4.797, 7.027, 7.726], [4.718, 3.405, 0.267], [3.431, 9.627, 6.913], [8.23, 5.36, 6.814], [1.308, 9.835, 9.144], [6.912, 5.366, 1.506], [9.048, 9.045, 0.051], [4.003, 3.946, 7.569], [6.482, 0.21, 6.898], [2.798, 0.527, 3.876], [7.629, 1.013, 4.227], [8.506, 4.206, 9.559], [5.439, 1.941, 2.745], [8.898, 8.567, 4.633], [7.253, 6.824, 9.315], [0.515, 7.485, 2.314], [8.896, 8.362, 7.611], [3.324, 7.755, 5.312], [6.731, 2.877, 8.487], [4.906, 7.189, 0.754], [2.837, 9.031, 1.381]], "Ta": [[1.073, 1.59, 1.774], [10.061, 1.667, 5.037], [2.449, 4.935, 1.829], [0.56, 3.746, 7.616]]}}, "run_times": ["a learned potential's quench at 7 K/ps in LAMMPS, 4 melts to a run, 4 runs (400 to 403 atoms): 4,196 to 5,035 s each on 4 vCPUs (AMD EPYC).", "a learned potential's quench of 6 small cells in LAMMPS (81 atoms): 268 s on 4 vCPUs (AMD EPYC).", "r²SCAN relaxation, 6 runs (79 to 81 atoms): 25 to 74 s each on 16 vCPUs (AMD EPYC, Intel Xeon).", "r²SCAN single point, 6 runs (79 to 81 atoms): 6 to 22 s each on 16 vCPUs (AMD EPYC, Intel Xeon).", "HSE06 single point, 6 runs (79 to 81 atoms): 12 to 32 s each on 16 vCPUs (AMD EPYC, Intel Xeon)."]}